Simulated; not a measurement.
{"material": "Pm-3m ScPt(111) on P6₃/mmc InSe(0001)", "family": "metals on semiconductors and insulators", "design": {"substrate": "InSe", "film": "ScPt", "fit": 1}, "method": "One abrupt interface between two stoichiometric slabs in vacuum, at 0 K, with the film strained to the substrate. Each crystal was relaxed beforehand in r²SCAN+rVV10 in VASP. The learned potential PET-MAD ranked its faces and endings, and with D3 chose the arrangement, and but for a ferromagnet set the film's thinning and inner displacements and each slab's far face, which DFT holds as they are. r²SCAN+rVV10 in our DFT code (PAW, 480 eV, dipole correction) relaxed up to 6 Å on each side of the interface, and the same atoms of each slab alone, for up to three pairs of endings. The values are those of the pair with the highest work of separation less what its two cuts cost in the potential. Band edges are those of the unstrained bulk crystals in HSE06, plus any spin–orbit shift from r²SCAN in VASP, lined up by the atoms' potentials in each slab's middle, and followed to the interface along any field there.", "check_against_measurements": {"summary": "The barriers were compared with published measurements on 249 pairs, whatever face was measured and with a pair's two barriers related by its measured gap, and were 0.45 eV off for electrons and 0.53 for holes (root mean square), with the largest misses on wide gaps. Their differences between two substrates under one metal beat predicting none, though for electrons only narrowly without the gaps of over 5 eV, but those between two metals on one substrate didn't: they were 0.44 eV off against 0.38, though 70% of those measured at 0.2 eV or more had the right sign. The works were compared with those of 62 pairs, mostly from liquid drops on ceramics or glass and then raised by 28% (the median by which the solid metals' calculated surface energies exceed their liquids' measured surface tensions), and were 0.76 J/m² too high on average, most of all on nitrides, SiC and diamond, and their differences were worse than predicting none (1.04 against 0.54 J/m²). The dipole is unchecked. Where two metals' barriers were calculated to differ by 0.65 eV or more, the measured difference was typically a third of that, so a ranking of metals is the calculation's, and may not hold in real contacts. The 25 electron barriers that were calculated at 0.6 eV or less, with 1.5 eV or more for holes, were 0.5 eV too low on average. About a fifth of the library was added after this comparison: most of its magnets, ordered alloys and semimetals, every crystal of over 24 atoms, and those with Pr, Nd or a noble gas. Eleven electron barriers with those metals, seven of them Cr's, were then 0.77 eV off, or 0.43 without Cr on BN, which was 2.2 eV too low. Three more were stopped unfinished.", "properties": {"electron barrier": {"bar": "missed, with an error in a change of substrate of 0.63 eV, against a bar of 0.40 and 1.31 for predicting no change", "least_change_taken_as_resolved": "0.65 eV"}, "hole barrier": {"bar": "missed, with an error in a change of substrate of 0.80 eV, against a bar of 0.40 and 1.71 for predicting no change", "least_change_taken_as_resolved": "0.8 eV"}}, "failed": {"a barrier's change between two metals on one substrate": "an error of 0.44 eV, against a bar of 0.40 and 0.38 for predicting no change", "work of separation": "an error in a change of 1.04 J/m², against a bar of 0.45 and 0.54 for predicting no change"}}, "warnings": ["Nothing tests whether the two crystals would react, or whether this interface could be grown. Other faces, endings or oxygen contents can give very different values."], "caution": "Some of these results are doubtful; see the notes after them.", "substrate": {"formula": "InSe", "space_group": "P6_3/mmc", "lattice_lengths_A": [4.026, 4.026, 16.911], "face": "(0001)", "cells_in_the_ending": 1, "outer_planes_before_relaxing": "Se, In at 1.3 Å", "hse06_gap_eV": 1.12, "spin_orbit_coupling_included": true, "bare_ionisation_energy_eV": 5.69, "bare_electron_affinity_eV": 4.57}, "film": {"formula": "ScPt", "space_group": "Pm-3m", "lattice_lengths_A": [3.282, 3.282, 3.282], "face": "(111)", "cells_in_the_ending": 1, "outer_planes_before_relaxing": "Sc, Pt at 0.9 Å, Sc at 1.9 Å, Pt at 2.8 Å", "bare_work_function_eV": 2.78}, "fit": "3 cells of ScPt(111) on 4 of InSe(0001), with [11-2] along [11-20], in 56.1 Å² and 90 atoms; the film is strained by +0.1% and +0.1% in the plane and +0.1% along its normal", "values": {"electron_barrier_eV": 0.57, "hole_barrier_eV": 0.56, "work_of_separation_J_per_m2": 1.2, "shortest_distance_across_A": 2.49, "interface_dipole_eV": -2.36}, "standard_errors": {}, "definitions": {"electron_barrier_eV": "The substrate's conduction edge less the Fermi level.", "hole_barrier_eV": "The Fermi level less the substrate's valence edge.", "work_of_separation_J_per_m2": "The energy to part the interface into two relaxed slabs, with the film still strained.", "shortest_distance_across_A": "The shortest distance between an atom of the substrate and one of the film.", "interface_dipole_eV": "How far joining raises the film's levels against the substrate's, from where a common vacuum level puts them."}, "search": ["the learned potential PET-MAD, with D3's dispersion, relaxed 32 placings of 2 pairs of endings, and has a work of separation of 1.25 J/m² for this one", "InSe ends, before relaxing and in one cell of its face, in Se, In at 1.3 Å", "ScPt ends, before relaxing and in one cell of its face, in Sc, Pt at 0.9 Å, Sc at 1.9 Å, Pt at 2.8 Å"], "other_endings": ["in the same DFT with ScPt ending in Pt, Sc at 0.9 Å, Pt at 1.9 Å, Sc at 2.8 Å, which ranks 0.46 J/m² behind: electron barrier −0.17 eV, hole barrier 1.29 eV, dipole −0.05 eV and work of separation 0.74 J/m²"], "bonding": "shortest distance across 2.49 Å (Pt–Se, the film's atom first); contacts within 1.17 times their covalent radii and 0.7 Å of both atoms' shortest: Pt–Se 1.8 per nm² at 2.49 Å, Sc–Se 10.7 per nm² at 2.66–2.79 Å", "structure": {"cell_A": [[8.051, 0.0, 0.0], [-4.026, 6.973, 0.0], [0.0, 0.0, 50.4]], "symbols": "Se In In Se Se In In Se Se In In Se Se In In Se Se In In Se Se In In Se Se In In Se Se In In Se Se In In Se Se In In Se Se In In Se Se In In Se Pt Sc Pt Sc Pt Sc Pt Sc Pt Sc Pt Sc Pt Sc Pt Sc Pt Sc Pt Sc Pt Sc Pt Sc Pt Sc Pt Sc Pt Sc Pt Sc Pt Sc Pt Sc Pt Sc Pt Sc Pt Sc", "substrate_atoms": 48, "positions_from_the_learned_potential_A": [[0.01, 2.33, 6.89], [2.02, 1.17, 8.16], [2.01, 1.16, 10.96], [0.0, 2.32, 12.23], [2.01, 1.16, 15.36], [0.0, 2.32, 16.63], [0.0, 2.32, 19.42], [2.01, 1.16, 20.68], [0.0, 2.32, 23.81], [2.02, 1.16, 25.03], [2.04, 1.11, 27.84], [0.02, 2.36, 29.05], [-2.01, 5.82, 6.89], [0.01, 4.66, 8.16], [0.0, 4.65, 10.96], [-2.01, 5.81, 12.23], [0.0, 4.65, 15.36], [-2.01, 5.81, 16.63], [-2.01, 5.81, 19.42], [0.0, 4.65, 20.68], [-2.01, 5.81, 23.81], [-0.0, 4.66, 25.1], [0.43, 4.85, 27.92], [-2.16, 5.7, 29.0], [4.03, 2.33, 6.89], [6.04, 1.17, 8.16], [6.04, 1.16, 10.96], [4.03, 2.32, 12.23], [6.04, 1.16, 15.36], [4.03, 2.32, 16.63], [4.03, 2.32, 19.42], [6.04, 1.16, 20.68], [4.03, 2.32, 23.81], [6.04, 1.16, 25.11], [6.07, 0.62, 27.9], [4.13, 2.25, 29.04], [2.02, 5.82, 6.89], [4.03, 4.66, 8.16], [4.03, 4.65, 10.96], [2.01, 5.81, 12.23], [4.03, 4.65, 15.36], [2.01, 5.81, 16.63], [2.01, 5.81, 19.42], [4.03, 4.65, 20.68], [2.01, 5.81, 23.81], [4.02, 4.64, 25.11], [3.52, 4.89, 27.89], [0.85, 5.75, 30.95], [-1.78, 3.41, 43.51], [0.9, 3.41, 43.05], [-0.44, 1.09, 41.85], [-1.78, 3.41, 41.02], [0.9, 3.42, 40.15], [-0.43, 1.09, 39.14], [-1.77, 3.42, 38.22], [0.91, 3.42, 37.27], [-0.45, 1.07, 36.29], [-1.78, 3.42, 35.45], [0.85, 3.41, 34.45], [-0.49, 1.07, 33.53], [-1.83, 3.39, 32.77], [0.69, 3.15, 31.52], [2.24, 5.74, 43.51], [-3.12, 5.74, 43.05], [3.58, 3.41, 41.85], [2.25, 5.74, 41.02], [-3.12, 5.74, 40.15], [3.59, 3.41, 39.14], [2.26, 5.74, 38.22], [-3.11, 5.74, 37.27], [3.58, 3.45, 36.3], [2.25, 5.74, 35.41], [-3.1, 5.74, 34.42], [3.55, 3.43, 33.55], [2.61, 5.73, 32.68], [-2.91, 5.74, 31.59], [2.24, 1.09, 43.51], [4.93, 1.09, 43.05], [-0.44, 5.74, 41.85], [2.25, 1.09, 41.02], [4.93, 1.09, 40.15], [-0.43, 5.74, 39.14], [2.26, 1.09, 38.22], [4.94, 1.09, 37.27], [-0.42, 5.74, 36.2], [2.24, 1.08, 35.46], [4.87, 1.08, 34.45], [-0.37, 5.73, 33.43], [2.2, 1.11, 32.78], [4.66, 1.37, 31.5]], "relaxed_positions_A": [[0.01, 2.33, 6.89], [2.02, 1.17, 8.16], [2.01, 1.16, 10.96], [0.0, 2.32, 12.23], [2.01, 1.16, 15.36], [0.0, 2.32, 16.63], [0.0, 2.32, 19.42], [2.01, 1.16, 20.68], [0.0, 2.32, 23.81], [2.02, 1.16, 25.03], [2.05, 1.03, 27.83], [0.01, 2.28, 29.02], [-2.01, 5.82, 6.89], [0.01, 4.66, 8.16], [0.0, 4.65, 10.96], [-2.01, 5.81, 12.23], [0.0, 4.65, 15.36], [-2.01, 5.81, 16.63], [-2.01, 5.81, 19.42], [0.0, 4.65, 20.68], [-2.01, 5.81, 23.81], [-0.0, 4.66, 25.09], [0.46, 4.74, 27.93], [-2.17, 5.62, 28.96], [4.03, 2.33, 6.89], [6.04, 1.17, 8.16], [6.04, 1.16, 10.96], [4.03, 2.32, 12.23], [6.04, 1.16, 15.36], [4.03, 2.32, 16.63], [4.03, 2.32, 19.42], [6.04, 1.16, 20.68], [4.03, 2.32, 23.81], [6.04, 1.17, 25.11], [6.1, 0.65, 27.91], [4.12, 2.22, 29.01], [2.02, 5.82, 6.89], [4.03, 4.66, 8.16], [4.03, 4.65, 10.96], [2.01, 5.81, 12.23], [4.03, 4.65, 15.36], [2.01, 5.81, 16.63], [2.01, 5.81, 19.42], [4.03, 4.65, 20.68], [2.01, 5.81, 23.81], [4.01, 4.65, 25.12], [3.48, 4.81, 27.91], [0.89, 5.75, 30.86], [-1.78, 3.4, 43.47], [0.9, 3.4, 43.01], [-0.44, 1.08, 41.82], [-1.78, 3.4, 40.98], [0.91, 3.41, 40.12], [-0.43, 1.08, 39.1], [-1.77, 3.41, 38.18], [0.92, 3.41, 37.23], [-0.43, 1.1, 36.28], [-1.78, 3.42, 35.38], [0.86, 3.41, 34.39], [-0.47, 1.09, 33.51], [-1.81, 3.4, 32.7], [0.71, 3.15, 31.5], [2.24, 5.73, 43.47], [-3.12, 5.73, 43.01], [3.59, 3.4, 41.82], [2.25, 5.73, 40.98], [-3.12, 5.73, 40.12], [3.6, 3.41, 39.1], [2.26, 5.73, 38.18], [-3.11, 5.73, 37.23], [3.6, 3.47, 36.3], [2.24, 5.73, 35.36], [-3.07, 5.75, 34.38], [3.57, 3.43, 33.53], [2.63, 5.74, 32.64], [-2.93, 5.72, 31.55], [2.24, 1.08, 43.47], [4.93, 1.08, 43.01], [-0.44, 5.73, 41.82], [2.25, 1.08, 40.98], [4.93, 1.08, 40.12], [-0.43, 5.73, 39.1], [2.26, 1.08, 38.18], [4.94, 1.08, 37.23], [-0.45, 5.74, 36.16], [2.25, 1.09, 35.39], [4.9, 1.06, 34.4], [-0.36, 5.75, 33.36], [2.2, 1.13, 32.72], [4.68, 1.36, 31.48]], "largest_force_eV_per_A": 0.037}, "notes_on_the_results": {"known_limit": "The crystals have begun to react or mix, which the values include, where atoms have lost at least half of their shortest bonds to their own crystal and are bonded to the other: 1 Se of InSe (from In to Pt). Against measurements of liquid metals on crystals with a gap, this method's works of separation did worse than predicting no change. They are those of ideal, clean faces, and can be many times the measured ones, above all on diamond, SiC and nitrides. Where a line on other endings gives only their values, their warnings weren't printed. Such an ending may have a field, charge in its bands, next to no gap or rearranged atoms, as about half of those in a test of junctions did.", "warnings": ["The interface has rearranged, moving an atom of Se in InSe by 2.1 Å. The work includes that, and another search could end elsewhere."]}, "run_times": ["structure search with the learned potential PET-MAD and D3 (90 atoms): 101 s on 16 vCPUs (AMD EPYC).", "r²SCAN+rVV10 potentials and edges of a bulk crystal in our DFT code (8 atoms): 8 s on 16 vCPUs (Intel Xeon).", "HSE06 band edges of a bulk crystal in our DFT code (8 atoms): 14 s on 16 vCPUs (Intel Xeon).", "r²SCAN+rVV10 relaxation of a slab in our DFT code, 5 runs (42 to 90 atoms): 29 to 114 s each on 16 vCPUs (AMD EPYC).", "r²SCAN+rVV10 single point of a slab in our DFT code, 2 runs (90 atoms): 134 to 218 s each on 60 vCPUs (AMD EPYC).", "r²SCAN+rVV10 single point of a slab in our DFT code, 3 runs (42 to 48 atoms): 61 to 125 s each on 16 vCPUs (AMD EPYC)."]}